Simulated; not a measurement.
{"series": "Competing phases: perovskite BaTiO₃ with 2 M for Ba and 2 Zr for Ti in 8 formula units, with its cations in a quasi-random order, stress-free", "what_changes": "M", "about": "These values are gathered from the members' own records, and the series may have further members that aren't given here. A pair of members is compared in the methods that have both. The methods disagree on it if two put it in opposite orders, each by more than any stated margin, and it's otherwise too close to tell if one is within that margin. Signs are counted likewise. A percentage is null where the mean size is within the margin. Agreement between methods doesn't show that they're right.", "quantities": [{"quantity": "its energy over the compounds into which it could split, in meV per formula unit", "methods_and_checks": ["DFT in VASP at 0 K, in small ordered cells, from structures that the learned potential PET-MAD proposed. Each functional has its own relaxations, but for HSE06, which is on the r²SCAN+rVV10 structures. For such cells it has no check against measurements. A doped cell is one arrangement in one shape of cell, either of which can decide the sign of a change."], "members": [{"member": "Ca", "note": "As the cell repeats, its added Ca and Zr atoms form endless rows of sites under 4 Å apart.", "r²SCAN+rVV10": 120.5, "PBEsol": 117.8, "LDA": 148.3, "HSE06": 84.3}, {"member": "Sr", "note": "As the cell repeats, its added Sr and Zr atoms form endless rows of sites under 4 Å apart.", "r²SCAN+rVV10": 6.7, "PBEsol": 21.6, "LDA": 38.5, "HSE06": -6.6}], "agreement": {"margin": 1.5, "all methods": {"on_each_member's_sign": {"agree": 1, "disagree": 1}, "on_each_pair's_order": {"agree": 1, "disagree": 0}}, "PBEsol against r²SCAN+rVV10": {"on_each_member's_sign": {"agree": 2, "disagree": 0}, "on_each_pair's_order": {"agree": 1, "disagree": 0}, "mean_difference": 6.1, "mean_absolute_difference_as_percent_of_the_mean_size": 13.8, "mean_absolute_difference_in_changes_between_members_as_percent_of_their_mean_size": 15.5}, "LDA against r²SCAN+rVV10": {"on_each_member's_sign": {"agree": 2, "disagree": 0}, "on_each_pair's_order": {"agree": 1, "disagree": 0}, "mean_difference": 29.8, "mean_absolute_difference_as_percent_of_the_mean_size": 46.9, "mean_absolute_difference_in_changes_between_members_as_percent_of_their_mean_size": 3.5}, "HSE06 against r²SCAN+rVV10": {"on_each_member's_sign": {"agree": 1, "disagree": 1}, "on_each_pair's_order": {"agree": 1, "disagree": 0}, "mean_difference": -24.8, "mean_absolute_difference_as_percent_of_the_mean_size": 38.9, "mean_absolute_difference_in_changes_between_members_as_percent_of_their_mean_size": 20.1}}}]}